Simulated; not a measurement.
{"capacitor": "A film of polar (Pca2₁) HfO₂ (001), 8 cation planes thick, at the polar bulk's lattice, between Mo(110) electrodes, polarised upwards, with one O moved from the film's outermost layer into the electrode at the bottom face", "model": "It's a periodic stack at 0 K, which starts as one domain with abrupt, coherent interfaces, though the search may move their outermost anions. One slab of the electrode joins the film's top to the next image's bottom, which shorts the capacitor. The cell's area is 78.5 Å², each plane has 6 of the film's cations, and the electrodes are strained onto it. Unless a change is named, the film starts stoichiometric, with each face ending in half of a plane of O, one for each outermost cation. Polarisation is counted from the cubic fluorite's, with every O kept between its two planes of cations.", "method": "Plane-wave PAW DFT in VASP 6.6.1 at 520 eV, with 2 irreducible k-points, Gaussian smearing of 0.15 eV and no spin. For each face the learned potential PET-MAD proposed structures, from a basin-hopping search of the registry and the outermost atoms' places, at one orientation of the electrode. Where it found several low ones, they were ranked by three DFT steps each, in a film of 6 cation planes whose middle was held as in the bulk. The whole stack's atoms and its third cell vector were then relaxed in r²SCAN+rVV10, with PET-MAD proposing the steps. Every other method is a single point on that structure. In that relaxed stack PET-MAD tried 18 anions to take and 24 places for the atom. After three DFT steps its best starts had 0.07 eV, -0.47 eV (where the defect left its sort of site) and 0.00 eV over the one that was relaxed in r²SCAN+rVV10, as a neutral cell. The defect repeats every 79 Å² (1.3×10¹⁴ cm⁻²), with its nearest image 5.2 Å away. A defect can trade electrons with the electrodes, and a charged one is then a sheet of charge, which can cost more than a dilute one would. No atom enters or leaves the cell. Where atoms took each other's sites, the defect is given where it ended. The emptied site is carried with the cation planes beside it. The bands' shifts are those of the electrostatic potential at the cations. A barrier is the distance from the Fermi level to the film's band edge, extrapolated to its outermost cations along the straight line of the electrostatic potential at its middle's atoms, whose slope is the field. In a polar (001) fluorite that line is fitted with a tail from each face, which falls to 31% a plane, so its field is the one that the middle would have without the faces' distortions. r²SCAN+rVV10's edges are those of a crystal that repeats the film's middle, on a Γ-centred mesh and without spin–orbit coupling. A layer's offset is null where it lacks a fifth or more of the bulk's anions. The outermost layer has the O on both sides of the outermost cations.", "known_errors": "Against measurements of which electrode takes more oxygen from Hf₀.₅Zr₀.₅O₂, three of four pairs are in the right order, which just misses our mark. TiN rightly comes before RuO₂, Mo and Pt, but W wrongly comes after Pt, by 0.3 eV (9%). Faces of nearly the same energy can have very different barriers, and the search can miss a lower one. Between HfO₂, Hf₀.₅Zr₀.₅O₂ and ZrO₂ on one electrode, beyond the usual shift between those films, 30% of the barriers differed by over 0.25 eV (14% of their mean), and the worst by 2.5 eV, which can reverse the change on switching. So such a difference may come from the face that was found, and not from the film or electrode.", "numerical_checks": "The relaxation took 4 DFT points, and left a largest force of 0.026 eV/Å. A single point with spin ended with no moment over 0.05 µB.", "the_film's_bulk": {"lattice": "stress-free", "atoms_in_its_cell": 12, "that_cell's_r²SCAN+rVV10_edges_A": [5.221, 5.012, 5.035], "angles_deg": [90.0, 90.0, 90.0], "gaps_eV": {"r²SCAN+rVV10": 4.95, "PBEsol": 4.36, "LDA": 4.28, "RPBE": 4.54, "TASK": 5.82, "HSE06": 6.12}, "the_polar_phase's_r²SCAN+rVV10_polarisation_across_the_film_uC_per_cm2": 54.8, "its_PBEsol_optical_permittivity": 5.0}, "the_electrodes": {"crystal": "bcc Mo", "face": "Mo(110)", "r²SCAN+rVV10_bulk_a_b_c_A": [3.14, 3.14, 3.14], "principal_strains_to_fit_the_film_percent": [2.1, 0.3], "atomic_planes": 5, "atoms_in_its_first_plane": {"Mo": 11}}, "energy_to_make_it_eV": {"r²SCAN+rVV10": 3.02, "PBEsol": 2.72, "LDA": 2.58, "RPBE": 2.95, "the_methods_agree_in_sign": "yes", "PBEsol_on_a_finer_k-mesh": 2.7}, "without_the_defect": {"outcome": "It stays polar, with 105% of the bulk's polarisation across its middle.", "r²SCAN+rVV10_barriers_at_the_bottom_and_top_eV": {"for_electrons": [1.94, 2.37], "for_holes": [3.05, 2.61]}, "r²SCAN+rVV10_upward_field_MV_per_cm": 2.5}, "r²SCAN+rVV10_surroundings": {"the_emptied_site": {"height_above_the_bottom_cation_plane_A": -1.15, "its_nearest_atoms_before_A": "Mo 2.06; Hf 2.18; Hf 2.21; Mo 2.27; O 2.56; O 2.61; O 2.66; O 2.84", "and_after_A": "Mo 1.96; Hf 2.23; Hf 2.30; O 2.37; O 2.49; Mo 2.50; O 2.52; O 2.64"}, "the_moved_or_added_atom": {"height_above_the_bottom_cation_plane_A": -3.49, "its_nearest_atoms_A": "Mo 2.00; Mo 2.02; Mo 2.07; Mo 2.10; Mo 2.35; Mo 2.76", "Bader_charge_e": -1.14, "depth_past_the_electrode's_first_plane_of_metal_A": 0.72}, "electrons_that_the_electrode's_own_atoms_gain_at_the_bottom_and_top_by_Bader": [-0.23, -0.04], "cation_planes_from_the_bottom": {"height_A": [0.0, 2.49, 5.01, 7.52, 10.03, 12.54, 15.04, 17.51], "cations'_offset_above_their_layer's_anions_A": [null, 0.29, 0.3, 0.31, 0.31, 0.31, 0.32, null], "that_offset_in_the_bulk_A": [0.29, 0.29, 0.29, 0.29, 0.29, 0.29, 0.29, 0.29], "states_at_the_Fermi_level_per_eV_and_cation": [0.11, 0.0069, 0.00039, 2.7e-05, 4.8e-05, 0.00063, 0.0079, 0.19], "cations'_mean_Bader_charge_e": [2.4, 2.65, 2.65, 2.66, 2.66, 2.66, 2.65, 2.29], "that_offset_without_the_defect_A": [null, 0.29, 0.3, 0.3, 0.3, 0.31, 0.31, null], "the_defect's_shift_of_the_bands_against_the_Fermi_level_eV": [0.02, -0.06, -0.07, -0.05, -0.04, -0.03, -0.02, 0.0]}}, "r²SCAN+rVV10_structure": {"formula": "O96Hf48Mo55", "cell_A": [[5.221, 0.0, 0.0], [0.0, 15.035, 0.0], [-0.593, 1.376, 31.648]], "only_these_atoms_are_printed": "those within 4.5 Å of the defect", "the_emptied_site_x_y_z_A": [0.67, 13.33, -1.15], "atoms_x_y_z_A": "Mo 1.89 11.29 -7.22; Mo 4.27 12.67 -7.20; Mo 1.44 14.02 -7.18; Mo 0.42 11.87 -5.14; Mo 0.91 9.23 -5.01; Mo 2.92 13.39 -5.01; Mo 3.27 10.60 -4.99; Mo 2.39 1.04 -4.96; Mo 0.02 14.76 -4.95; O 0.64 13.03 -3.49; Mo 4.72 9.90 -2.94; Mo 1.82 11.42 -2.82; Mo 3.91 0.56 -2.79; Mo 0.96 1.80 -2.70; Mo 4.00 12.67 -2.65; Mo 1.65 14.41 -2.45; O 1.25 9.89 -1.55; O 3.39 14.20 -1.23; Hf 5.09 0.04 0.01; Hf 2.53 12.65 0.03; Hf 5.11 10.02 0.04; O 3.42 10.99 0.70; O 3.41 1.03 0.71; O 0.82 11.68 0.71; O 0.80 1.63 0.78; O 1.43 14.08 1.13; O 4.07 13.61 1.18; Hf 0.23 12.67 2.49"}, "run_times": ["r²SCAN+rVV10 relaxation of the film's bulk crystal in VASP (12 atoms): 678 s on 32 vCPUs (AMD EPYC).", "r²SCAN+rVV10, PBEsol, LDA, RPBE, TASK band edges of the film's bulk crystal in VASP (12 atoms): 100 s on 32 vCPUs (AMD EPYC).", "HSE06 band edges of the film's bulk crystal in VASP (12 atoms): 1,671 s on 32 vCPUs (AMD EPYC).", "r²SCAN+rVV10 Berry phases and PBEsol optical permittivity of the film's bulk crystal in VASP (12 atoms): 1,045 s on 32 vCPUs (AMD EPYC).", "r²SCAN+rVV10 relaxation of an electrode's bulk crystal in VASP (2 atoms): 164 s on 16 vCPUs (AMD EPYC).", "search for an interface's structure with the learned potential PET-MAD, 2 runs (127 atoms): 603 to 804 s each on 32 vCPUs (AMD EPYC, Intel Xeon).", "first relaxation of a capacitor with the learned potential PET-MAD, 8 runs (163 to 199 atoms): 17 to 64 s each on 8 vCPUs (AMD EPYC, Intel Xeon).", "r²SCAN+rVV10 relaxation of a capacitor in VASP, with steps from PET-MAD, 11 runs (163 to 199 atoms): 1,225 to 5,955 s each on 32 vCPUs (AMD EPYC, Intel Xeon).", "search for a defect's site with the learned potential PET-MAD (199 atoms): 344 s on 32 vCPUs (AMD EPYC).", "r²SCAN+rVV10 single point of a capacitor in VASP, with Bader charges by critic2, 2 runs (199 atoms): 1,460 to 1,820 s each on 32 vCPUs (AMD EPYC).", "PBEsol, LDA, RPBE single points of a capacitor in VASP, 2 runs (199 atoms): 1,330 to 1,865 s each on 32 vCPUs (AMD EPYC, Intel Xeon).", "PBEsol single point of a capacitor in VASP, 2 runs (199 atoms): 1,377 to 1,427 s each on 32 vCPUs (AMD EPYC, Intel Xeon).", "r²SCAN+rVV10 single point of a capacitor with spin in VASP, 2 runs (199 atoms): 2,649 to 3,484 s each on 32 vCPUs (AMD EPYC).", "TASK single point of a capacitor in VASP (199 atoms): 1,909 s on 32 vCPUs (AMD EPYC).", "r²SCAN+rVV10 band edges and Berry phase of a crystal that repeats the film's middle in VASP (12 atoms): 92 s on 32 vCPUs (AMD EPYC)."]}